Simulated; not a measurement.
{"formula": "MgZn2TeO6", "space_group": "C2/c", "property": "elastic stiffness", "method": {"name": "r²SCAN, from the stresses under strains of about 1% with the atoms relaxed, at 0 K", "program": "dft", "known_error": "In our tests of r²SCAN on semiconductors and insulators without moments, the bulk modulus was typically 6% from the measured one (167 crystals), and the shear modulus 4%, mostly too high (57)."}, "notes": ["The constants are the independent ones, in Voigt's notation, with x along a and y in the plane of a and b.", "The first three moduli are a polycrystal's, as Hill's means of Reuss's and Voigt's bounds, and they give the sound speeds and the Debye temperature. The hydrostatic bulk modulus is a single crystal's, in the limit of zero pressure. The minimum conductivity is Cahill's estimate of what vibrations alone would carry in the same solid fully disordered, at high temperature, and isn't the crystal's.", "An elastically stable crystal can still have unstable vibrations.", "The values leave out spin–orbit coupling.", "The remaining notes are on the crystal's structure and ground state.", "The gap in r²SCAN is typically 20 to 30% too narrow, by our tests."], "structure": {"cell": {"a": 9.642, "b": 8.989, "c": 5.307, "beta": 97.73}, "sites": [["Mg", "4e", 0, 0.0862, 0.25], ["Zn", "8f", 0.1866, 0.4026, 0.2977], ["Te", "4e", 0, 0.7377, 0.25], ["O", "8f", 0.1047, 0.2463, 0.0799], ["O", "8f", 0.1086, 0.0973, 0.6258], ["O", "8f", 0.1258, 0.406, 0.6387]], "relaxed_in": "r²SCAN", "starting_structure": "a guess, made by putting other elements into another crystal's structure, and relaxing or resizing it with learned potentials"}, "values": {"bulk_modulus_GPa": 147, "shear_modulus_GPa": 58.2, "young_modulus_GPa": 154, "poisson_ratio": 0.32, "elastically_stable": true, "elastic_constants_GPa": {"C11": 222, "C12": 101, "C13": 99.4, "C22": 256, "C23": 94.9, "C33": 255, "C44": 85.8, "C55": 47.5, "C66": 34.8, "C15": -1.2, "C25": 17.9, "C35": -21.3, "C46": 5.5}, "density_g_per_cm3": 5.52, "hydrostatic_bulk_modulus_GPa": 147, "bulk_modulus_bounds_GPa": [147, 147], "shear_modulus_bounds_GPa": [53.6, 62.8], "universal_anisotropy_index": 0.87, "bulk_over_shear_modulus": 2.52, "young_moduli_along_x_y_z_GPa": [165, 187, 185], "linear_compressibilities_along_x_y_z_per_TPa": [2.61, 2.06, 2.16], "longitudinal_sound_speed_km_per_s": 6.38, "transverse_sound_speed_km_per_s": 3.25, "mean_sound_speed_km_per_s": 3.64, "debye_temperature_K": 482, "minimum_lattice_thermal_conductivity_W_per_m_K": 1.4}, "ground_state": {"method": "r²SCAN", "program": "dft", "energy_above_hull_meV_per_atom": 0, "magnetic_order": "none"}, "run_times": {"this_property": ["r²SCAN relaxation in a fixed cell for the elastic constants, 9 runs (20 atoms, 90 k-points): from 10 s to 24 s (both of those: 5 steps) on 16 vCPUs (AMD EPYC), summing to 2.7 min."]}}